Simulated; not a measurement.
{"series": "Selective deposition: each precursor on a layer of thiophene on bare W(110)", "what_changes": "the precursor", "about": "These values are gathered from the members' own records, and the series may have further members that aren't given here. A pair of members is compared in the methods that have both. The methods disagree on it if two put it in opposite orders, each by more than any stated margin, and it's otherwise too close to tell if one is within that margin. Signs are counted likewise. A percentage is null where the mean size is within the margin. Agreement between methods doesn't show that they're right.", "quantities": [{"quantity": "the whole precursor's adsorption energy on the full layer, in eV", "methods_and_checks": ["Plane-wave PAW DFT on slabs in the DFT code. Learned potentials proposed the structures, r²SCAN+rVV10 converged them, and any other method is a single point on those. Energies have no zero-point terms. Each member has the fastest of its searched reactions, by transition-state theory at 250 °C and 10 Pa, so the sort can change along the series. A product can fall back until its by-product leaves, or until a further step uses it up, which is assumed to take a second. An H atom that splits off an arriving molecule on a metal is assumed not to return. The layer is one packing in a small periodic cell, on an ideal slab, and a missing molecule repeats in every cell. A real layer has a range of gaps, and boundaries and dirt, and can spread aside to make room. A co-reactant can also change it, as by hydrolysing a silane's remaining ligands. So these numbers don't say whether a real film grows. No barrier in a layer has been checked against a measurement. Forty cases on layers were searched again, from another seed and with twice the effort. In r²SCAN+rVV10, 76 bound states moved by 0.06 eV on average (5% of the binding), and three were lower by 0.2 to 0.9 eV. 126 reactions' tops moved by 0.15 eV (13% of their mean distance from the gas's level): 12 were lower by 0.2 to 1.3 eV, and 14 higher by 0.2 to 1.0. So the fastest rate at 250 °C moved over a hundredfold on 17 of 75 faces. Both searches share their potentials and their rules for sites, and can miss the same path. These are calculated steps on ideal slabs, and no forecast of whether or where a film grows, even where the methods agree. A rule that we built on such steps called 22 of 50 published cases of selective deposition rightly (44%), where always saying “no selectivity” gets 25."], "members": [{"member": "Hf(NMe₂)₄ [tetrakis(dimethylamido)hafnium]", "r²SCAN+rVV10": -0.99, "rev-vdW-DF2": -0.85, "optB88-vdW": -1.14}, {"member": "HfCl₄ [hafnium tetrachloride]", "r²SCAN+rVV10": -0.8, "rev-vdW-DF2": -0.64, "optB88-vdW": -0.85}, {"member": "HfCp(NMe₂)₃ [(cyclopentadienyl)tris(dimethylamido)hafnium]", "r²SCAN+rVV10": -1.03, "rev-vdW-DF2": -0.87, "optB88-vdW": -1.14}, {"member": "Mo(CO)₆ [hexacarbonylmolybdenum]", "r²SCAN+rVV10": -0.61, "rev-vdW-DF2": -0.49, "optB88-vdW": -0.7}, {"member": "MoCl₅ [molybdenum pentachloride]", "note": "It's held by a transfer of charge, with no bond, and so this depends on its coverage.", "r²SCAN+rVV10": -1.93, "rev-vdW-DF2": -1.49, "optB88-vdW": -1.72}], "agreement": {"margin": 0.1, "all methods": {"on_each_member's_sign": {"agree": 5, "disagree": 0}, "on_each_pair's_order": {"agree": 9, "disagree": 0, "too_close_to_tell": 1}}, "rev-vdW-DF2 against r²SCAN+rVV10": {"on_each_member's_sign": {"agree": 5, "disagree": 0}, "on_each_pair's_order": {"agree": 9, "disagree": 0, "too_close_to_tell": 1}, "mean_difference": 0.204, "mean_absolute_difference_as_percent_of_the_mean_size": 19.0, "mean_absolute_difference_in_changes_between_members_as_percent_of_their_mean_size": 23.0}, "optB88-vdW against r²SCAN+rVV10": {"on_each_member's_sign": {"agree": 5, "disagree": 0}, "on_each_pair's_order": {"agree": 9, "disagree": 0, "too_close_to_tell": 1}, "mean_difference": -0.038, "mean_absolute_difference_as_percent_of_the_mean_size": 11.4, "mean_absolute_difference_in_changes_between_members_as_percent_of_their_mean_size": 27.2}}}, {"quantity": "the energy of the fastest reaction's top on the full layer, from the reactants, in eV", "methods_and_checks": ["Plane-wave PAW DFT on slabs in the DFT code. Learned potentials proposed the structures, r²SCAN+rVV10 converged them, and any other method is a single point on those. Energies have no zero-point terms. Each member has the fastest of its searched reactions, by transition-state theory at 250 °C and 10 Pa, so the sort can change along the series. A product can fall back until its by-product leaves, or until a further step uses it up, which is assumed to take a second. An H atom that splits off an arriving molecule on a metal is assumed not to return. The layer is one packing in a small periodic cell, on an ideal slab, and a missing molecule repeats in every cell. A real layer has a range of gaps, and boundaries and dirt, and can spread aside to make room. A co-reactant can also change it, as by hydrolysing a silane's remaining ligands. So these numbers don't say whether a real film grows. No barrier in a layer has been checked against a measurement. Forty cases on layers were searched again, from another seed and with twice the effort. In r²SCAN+rVV10, 76 bound states moved by 0.06 eV on average (5% of the binding), and three were lower by 0.2 to 0.9 eV. 126 reactions' tops moved by 0.15 eV (13% of their mean distance from the gas's level): 12 were lower by 0.2 to 1.3 eV, and 14 higher by 0.2 to 1.0. So the fastest rate at 250 °C moved over a hundredfold on 17 of 75 faces. Both searches share their potentials and their rules for sites, and can miss the same path. These are calculated steps on ideal slabs, and no forecast of whether or where a film grows, even where the methods agree. A rule that we built on such steps called 22 of 50 published cases of selective deposition rightly (44%), where always saying “no selectivity” gets 25."], "members": [{"member": "Hf(NMe₂)₄ [tetrakis(dimethylamido)hafnium]", "note": "Hf(NMe₂)₄ → C₈H₂₃HfN₄* + H*, by C–H scission.", "r²SCAN+rVV10": 0.02, "rev-vdW-DF2": 0.2, "optB88-vdW": -0.04}, {"member": "HfCl₄ [hafnium tetrachloride]", "note": "HfCl₄ → HfCl₃* + Cl*. Its top is a constrained structure, and no saddle.", "r²SCAN+rVV10": -0.53, "rev-vdW-DF2": -0.37, "optB88-vdW": -0.44}, {"member": "HfCp(NMe₂)₃ [(cyclopentadienyl)tris(dimethylamido)hafnium]", "note": "HfCp(NMe₂)₃ → C₁₁H₂₂HfN₃* + H*, by C–H scission. Its product has a HfC₁₁H₂₂N₃ with no bond to the face or the layer. Whether that would stay wasn't calculated.", "r²SCAN+rVV10": 0.17, "rev-vdW-DF2": 0.28, "optB88-vdW": 0.05}, {"member": "MoCl₅ [molybdenum pentachloride]", "note": "MoCl₅ → its products* (Mo–Cl parted). It's taken to have no barrier, which DFT didn't test."}], "agreement": {"margin": 0.1, "all methods": {"on_each_member's_sign": {"agree": 1, "disagree": 0, "too_close_to_tell": 2}, "on_each_pair's_order": {"agree": 2, "disagree": 0, "too_close_to_tell": 1}}, "rev-vdW-DF2 against r²SCAN+rVV10": {"on_each_member's_sign": {"agree": 2, "disagree": 0, "too_close_to_tell": 1}, "on_each_pair's_order": {"agree": 2, "disagree": 0, "too_close_to_tell": 1}, "mean_difference": 0.15, "mean_absolute_difference_as_percent_of_the_mean_size": 62.5, "mean_absolute_difference_in_changes_between_members_as_percent_of_their_mean_size": 10.0}, "optB88-vdW against r²SCAN+rVV10": {"on_each_member's_sign": {"agree": 1, "disagree": 0, "too_close_to_tell": 2}, "on_each_pair's_order": {"agree": 2, "disagree": 0, "too_close_to_tell": 1}, "mean_difference": -0.03, "mean_absolute_difference_as_percent_of_the_mean_size": 37.5, "mean_absolute_difference_in_changes_between_members_as_percent_of_their_mean_size": 30.0}}}, {"quantity": "the whole precursor's adsorption energy on the layer with one molecule missing, in eV", "methods_and_checks": ["Plane-wave PAW DFT on slabs in the DFT code. Learned potentials proposed the structures, r²SCAN+rVV10 converged them, and any other method is a single point on those. Energies have no zero-point terms. Each member has the fastest of its searched reactions, by transition-state theory at 250 °C and 10 Pa, so the sort can change along the series. A product can fall back until its by-product leaves, or until a further step uses it up, which is assumed to take a second. An H atom that splits off an arriving molecule on a metal is assumed not to return. The layer is one packing in a small periodic cell, on an ideal slab, and a missing molecule repeats in every cell. A real layer has a range of gaps, and boundaries and dirt, and can spread aside to make room. A co-reactant can also change it, as by hydrolysing a silane's remaining ligands. So these numbers don't say whether a real film grows. No barrier in a layer has been checked against a measurement. Forty cases on layers were searched again, from another seed and with twice the effort. In r²SCAN+rVV10, 76 bound states moved by 0.06 eV on average (5% of the binding), and three were lower by 0.2 to 0.9 eV. 126 reactions' tops moved by 0.15 eV (13% of their mean distance from the gas's level): 12 were lower by 0.2 to 1.3 eV, and 14 higher by 0.2 to 1.0. So the fastest rate at 250 °C moved over a hundredfold on 17 of 75 faces. Both searches share their potentials and their rules for sites, and can miss the same path. These are calculated steps on ideal slabs, and no forecast of whether or where a film grows, even where the methods agree. A rule that we built on such steps called 22 of 50 published cases of selective deposition rightly (44%), where always saying “no selectivity” gets 25."], "members": [{"member": "Hf(NMe₂)₄ [tetrakis(dimethylamido)hafnium]", "r²SCAN+rVV10": -1.13, "rev-vdW-DF2": -0.94, "optB88-vdW": -1.17}, {"member": "HfCl₄ [hafnium tetrachloride]", "r²SCAN+rVV10": -2.65, "rev-vdW-DF2": -2.31, "optB88-vdW": -2.29}, {"member": "HfCp(NMe₂)₃ [(cyclopentadienyl)tris(dimethylamido)hafnium]", "r²SCAN+rVV10": -1.09, "rev-vdW-DF2": -0.9, "optB88-vdW": -1.15}, {"member": "Mo(CO)₆ [hexacarbonylmolybdenum]", "r²SCAN+rVV10": -0.62, "rev-vdW-DF2": -0.46, "optB88-vdW": -0.67}, {"member": "MoCl₅ [molybdenum pentachloride]", "r²SCAN+rVV10": -4.51, "rev-vdW-DF2": -4.03, "optB88-vdW": -4.03}], "agreement": {"margin": 0.1, "all methods": {"on_each_member's_sign": {"agree": 5, "disagree": 0}, "on_each_pair's_order": {"agree": 9, "disagree": 0, "too_close_to_tell": 1}}, "rev-vdW-DF2 against r²SCAN+rVV10": {"on_each_member's_sign": {"agree": 5, "disagree": 0}, "on_each_pair's_order": {"agree": 9, "disagree": 0, "too_close_to_tell": 1}, "mean_difference": 0.272, "mean_absolute_difference_as_percent_of_the_mean_size": 13.6, "mean_absolute_difference_in_changes_between_members_as_percent_of_their_mean_size": 8.5}, "optB88-vdW against r²SCAN+rVV10": {"on_each_member's_sign": {"agree": 5, "disagree": 0}, "on_each_pair's_order": {"agree": 9, "disagree": 0, "too_close_to_tell": 1}, "mean_difference": 0.138, "mean_absolute_difference_as_percent_of_the_mean_size": 9.9, "mean_absolute_difference_in_changes_between_members_as_percent_of_their_mean_size": 16.0}}}, {"quantity": "the energy of the fastest reaction's top on the layer with one molecule missing, from the reactants, in eV", "methods_and_checks": ["Plane-wave PAW DFT on slabs in the DFT code. Learned potentials proposed the structures, r²SCAN+rVV10 converged them, and any other method is a single point on those. Energies have no zero-point terms. Each member has the fastest of its searched reactions, by transition-state theory at 250 °C and 10 Pa, so the sort can change along the series. A product can fall back until its by-product leaves, or until a further step uses it up, which is assumed to take a second. An H atom that splits off an arriving molecule on a metal is assumed not to return. The layer is one packing in a small periodic cell, on an ideal slab, and a missing molecule repeats in every cell. A real layer has a range of gaps, and boundaries and dirt, and can spread aside to make room. A co-reactant can also change it, as by hydrolysing a silane's remaining ligands. So these numbers don't say whether a real film grows. No barrier in a layer has been checked against a measurement. Forty cases on layers were searched again, from another seed and with twice the effort. In r²SCAN+rVV10, 76 bound states moved by 0.06 eV on average (5% of the binding), and three were lower by 0.2 to 0.9 eV. 126 reactions' tops moved by 0.15 eV (13% of their mean distance from the gas's level): 12 were lower by 0.2 to 1.3 eV, and 14 higher by 0.2 to 1.0. So the fastest rate at 250 °C moved over a hundredfold on 17 of 75 faces. Both searches share their potentials and their rules for sites, and can miss the same path. These are calculated steps on ideal slabs, and no forecast of whether or where a film grows, even where the methods agree. A rule that we built on such steps called 22 of 50 published cases of selective deposition rightly (44%), where always saying “no selectivity” gets 25."], "members": [{"member": "Hf(NMe₂)₄ [tetrakis(dimethylamido)hafnium]", "note": "Hf(NMe₂)₄ → C₈H₂₃HfN₄* + H*, by C–H scission.", "r²SCAN+rVV10": -0.46, "rev-vdW-DF2": -0.29, "optB88-vdW": -0.44}, {"member": "HfCp(NMe₂)₃ [(cyclopentadienyl)tris(dimethylamido)hafnium]", "note": "HfCp(NMe₂)₃ → C₁₁H₂₂HfN₃* + H*, by C–H scission. Its top is a constrained structure, and no saddle.", "r²SCAN+rVV10": -0.94, "rev-vdW-DF2": -0.75, "optB88-vdW": -0.98}, {"member": "Mo(CO)₆ [hexacarbonylmolybdenum]", "note": "Mo(CO)₆ → Mo(CO)₅* + CO*. It's taken to have no barrier, which DFT didn't test. Somewhere on its path other bonds changed too, or an inhibitor was pushed up."}, {"member": "MoCl₅ [molybdenum pentachloride]", "note": "MoCl₅ → its products* (Mo–Cl parted). It's taken to have no barrier, which DFT didn't test."}], "agreement": {"margin": 0.1, "all methods": {"on_each_member's_sign": {"agree": 2, "disagree": 0}, "on_each_pair's_order": {"agree": 1, "disagree": 0}}, "rev-vdW-DF2 against r²SCAN+rVV10": {"on_each_member's_sign": {"agree": 2, "disagree": 0}, "on_each_pair's_order": {"agree": 1, "disagree": 0}, "mean_difference": 0.18, "mean_absolute_difference_as_percent_of_the_mean_size": 25.7, "mean_absolute_difference_in_changes_between_members_as_percent_of_their_mean_size": 4.2}, "optB88-vdW against r²SCAN+rVV10": {"on_each_member's_sign": {"agree": 2, "disagree": 0}, "on_each_pair's_order": {"agree": 1, "disagree": 0}, "mean_difference": -0.01, "mean_absolute_difference_as_percent_of_the_mean_size": 4.3, "mean_absolute_difference_in_changes_between_members_as_percent_of_their_mean_size": 12.5}}}]}